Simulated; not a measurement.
{"material": "P4₂/mnm SnO₂(110) on P6₃/m Sr₃GaN₃(10-11)", "family": "junctions of semiconductors and insulators", "design": {"substrate": "Sr3GaN3", "film": "SnO2", "fit": 1}, "method": "One abrupt interface between two stoichiometric slabs in vacuum, at 0 K, with the film strained to the substrate. Indices are on the axes of each space group's standard setting. Each crystal was relaxed beforehand in r²SCAN+rVV10 in VASP. The learned potential PET-MAD ranked its faces and endings, and with D3 chose the arrangement, and but for magnetic metals and some other magnets set the film's thinning and inner displacements and each slab's far face, which DFT holds as they are. r²SCAN+rVV10 in our DFT code (PAW, 480 eV, dipole correction) relaxed up to 6 Å on each side of the interface, and the same atoms of each slab alone, for up to three pairs of endings. The values are those of the pair with the highest work of separation less the cost of its two cuts, which is the potential's less what the bare slabs gain in DFT. Band edges are those of the unstrained bulk crystals in HSE06, plus any spin–orbit shift from r²SCAN in VASP, lined up by the atoms' potentials in each slab's middle, and followed to the interface along any field there.", "check_against_measurements": {"summary": "The valence offsets were compared with published measurements on 103 pairs, whatever face was measured, and the conduction offsets on 40, many of them derived from measured gaps. They were 0.91 and 0.93 eV off (root mean square). Half of the valence offsets were within 0.38 eV, but 19 missed by over 1 eV, and the worst by 3.9 eV. Sorted afterwards, those with a face that is said to be made neutral by a partly filled plane, or with a warning of a field, did no better than predicting no change, and those with a gap of over 6 eV were about 1.2 eV off. The work and the dipole are unchecked. About a fifth of the library was added after this comparison: most of its magnets, ordered alloys and semimetals, every crystal of over 24 atoms, and those with Pr, Nd or a noble gas.", "properties": {"valence offset": {"bar": "missed, with a mean error in a change of 0.92 eV, against a bar of 0.35 and 1.76 for predicting no change", "least_change_taken_as_resolved": "0.95 eV"}, "conduction offset": {"bar": "missed, with a mean error in a change of 0.70 eV, against a bar of 0.35 and 1.42 for predicting no change", "least_change_taken_as_resolved": "0.95 eV"}}}, "warnings": ["Nothing tests how far the two crystals would react in time, or whether this interface could be grown. Other faces, endings or oxygen contents can give very different values."], "caution": "Some of these results are doubtful; see the notes after them.", "substrate": {"formula": "Sr3GaN3", "space_group": "P6_3/m", "lattice_lengths_A": [7.549, 7.549, 5.401], "face": "(10-11)", "cells_in_the_ending": 1, "outer_planes_before_relaxing": "Sr, SrN at 0.5 Å, SrN at 1.4 Å, GaN at 1.6 Å (the cut goes through a plane of Sr₂, and leaves it partly filled, with Sr)", "on_the_relaxed_bare_face": "each element's outermost atom lies at a depth of 0.0 Å for Sr, 0.5 Å for N and 1.5 Å for Ga", "hse06_gap_eV": 1.42, "r2scan_rvv10_gap_without_spin_orbit_coupling_eV": 0.83, "spin_orbit_coupling_included": true, "bare_ionisation_energy_eV": 2.91, "bare_electron_affinity_eV": 1.49}, "film": {"formula": "SnO2", "space_group": "P4_2/mnm", "lattice_lengths_A": [4.752, 4.752, 3.205], "face": "(110)", "cells_in_the_ending": 1, "outer_planes_before_relaxing": "O, Sn₂O₂ at 1.3 Å, O at 2.6 Å", "on_the_relaxed_bare_face": "each element's outermost atom lies at a depth of 0.0 Å for O and 1.2 Å for Sn", "note": "The lattice lengths are the unstrained crystal's, and the bare levels the strained film's.", "hse06_gap_eV": 2.85, "r2scan_rvv10_gap_without_spin_orbit_coupling_eV": 1.75, "spin_orbit_coupling_included": true, "bare_ionisation_energy_eV": 9.24, "bare_electron_affinity_eV": 6.39}, "fit": "3 cells of SnO₂(110) on 1 of Sr₃GaN₃(10-11), with [1-1-1] along [1-210], in 64.0 Å² and 192 atoms; the film is strained by +2.6% and −3.5% in the plane and +1.3% along its normal", "values": {"valence_offset_eV": -2.58, "conduction_offset_eV": -1.15, "work_of_separation_J_per_m2": 1.7, "shortest_distance_across_A": 2.04, "interface_dipole_eV": 3.75, "alignment": "staggered (type II), with the lower conduction edge in SnO₂ and the higher valence edge in Sr₃GaN₃"}, "standard_errors": {"valence_offset_eV": 0.2, "conduction_offset_eV": 0.2, "interface_dipole_eV": 0.2}, "definitions": {"valence_offset_eV": "The film's valence edge less the substrate's.", "conduction_offset_eV": "The film's conduction edge less the substrate's.", "work_of_separation_J_per_m2": "The energy to part the interface into two relaxed slabs, with the film still strained.", "shortest_distance_across_A": "The shortest distance between an atom of the substrate and one of the film.", "interface_dipole_eV": "How far joining raises the film's levels against the substrate's, from where a common vacuum level puts them.", "standard_errors": "Rough allowances for tied endings, a field in a slab, charge in r²SCAN's bands or a semimetal's gap on the k-mesh. They aren't statistical, and leave out the method's own error."}, "search": ["the learned potential PET-MAD, with D3's dispersion, relaxed 32 placings, and has a work of separation of 1.77 J/m² for this one", "Sr₃GaN₃ ends, before relaxing and in one cell of its face, in Sr, SrN at 0.5 Å, SrN at 1.4 Å, GaN at 1.6 Å (the cut goes through a plane of Sr₂, and leaves it partly filled, with Sr)", "SnO₂ ends, before relaxing and in one cell of its face, in O, Sn₂O₂ at 1.3 Å, O at 2.6 Å"], "other_endings": [], "bonding": "shortest distance across 2.04 Å (Sn–N, the film's atom first); contacts within 1.17 times their covalent radii and 0.7 Å of both atoms' shortest: Sn–N 1.6 per nm² at 2.04 Å, O–Sr 10.9 per nm² at 2.37–2.98 Å", "structure": {"cell_A": [[7.549, 0.0, 0.0], [3.774, 8.48, 0.0], [0.0, 0.0, 60.48]], "symbols": "Sr N Sr N Sr Ga N N Ga Sr N Sr N Sr Sr N Sr N Sr Ga N N Ga Sr N Sr N Sr Sr N Sr N Sr Ga N N Ga Sr N Sr N Sr Sr N Sr N Sr Ga N N Ga Sr N Sr N Sr Sr N Sr N Sr Ga N N Ga Sr N Sr N Sr Sr N Sr N Sr Ga N N Ga Sr N Sr N Sr O Sn Sn O O O O Sn Sn O O O O Sn Sn O O O O Sn Sn O O O O Sn Sn O O O O Sn Sn O O O O Sn Sn O O O O Sn Sn O O O O Sn Sn O O O O Sn Sn O O O O Sn Sn O O O O Sn Sn O O O O Sn Sn O O O O Sn Sn O O O O Sn Sn O O O O Sn Sn O O O O Sn Sn O O O O Sn Sn O O O", "substrate_atoms": 84, "positions_from_the_learned_potential_A": [[6.05, 6.06, 7.56], [8.33, 6.59, 8.09], [4.75, 2.35, 8.11], [2.8, 3.25, 9.0], [10.52, 7.62, 8.94], [7.53, 7.95, 9.06], [5.62, 7.91, 9.14], [5.73, 4.35, 9.41], [3.85, 4.56, 9.75], [8.41, 4.58, 9.65], [4.91, 0.68, 9.97], [2.27, 1.47, 10.64], [3.06, 5.91, 10.82], [5.48, 6.46, 11.31], [5.91, 2.54, 11.53], [8.33, 3.13, 12.05], [8.92, 7.5, 12.14], [6.45, 8.34, 12.83], [2.98, 4.34, 13.03], [7.55, 4.46, 13.13], [5.65, 4.59, 13.24], [5.68, 0.93, 13.72], [3.77, 1.06, 13.83], [0.8, 1.18, 13.93], [8.65, 5.66, 14.13], [6.2, 6.51, 14.83], [2.97, 2.4, 14.93], [5.4, 2.99, 15.42], [9.7, 7.57, 15.71], [4.58, 8.16, 16.19], [8.9, 4.05, 16.3], [6.45, 4.9, 17.0], [2.98, 0.9, 17.2], [7.55, 1.02, 17.3], [5.65, 1.15, 17.41], [9.45, 5.97, 17.88], [7.55, 6.1, 17.99], [4.57, 6.22, 18.09], [1.1, 2.22, 18.29], [6.2, 3.07, 18.99], [6.74, 7.44, 19.1], [9.18, 8.03, 19.58], [2.15, 4.13, 19.87], [4.58, 4.72, 20.36], [1.35, 0.61, 20.46], [6.45, 1.46, 21.16], [6.75, 5.94, 21.36], [3.77, 6.06, 21.46], [9.42, 6.19, 21.57], [1.9, 2.53, 22.05], [7.55, 2.66, 22.16], [4.57, 2.78, 22.26], [4.87, 7.26, 22.46], [9.97, 8.11, 23.16], [6.74, 4.0, 23.26], [9.18, 4.59, 23.75], [2.15, 0.69, 24.03], [4.58, 1.28, 24.52], [5.12, 5.65, 24.63], [10.22, 6.5, 25.32], [6.75, 2.5, 25.52], [3.77, 2.62, 25.63], [1.87, 2.75, 25.73], [5.68, 7.57, 26.21], [3.77, 7.7, 26.32], [8.35, 7.82, 26.42], [4.87, 3.82, 26.58], [2.39, 4.65, 27.39], [6.76, 0.56, 27.39], [1.62, 1.14, 27.97], [5.92, 5.69, 28.09], [8.35, 6.19, 28.66], [5.2, 2.21, 28.8], [2.53, 3.09, 29.64], [10.5, 7.57, 29.79], [7.53, 7.61, 29.61], [5.65, 7.79, 29.79], [5.56, 4.25, 30.15], [3.74, 4.19, 30.55], [8.24, 4.43, 30.78], [4.82, 0.41, 30.41], [2.75, 1.18, 31.5], [2.99, 5.69, 31.67], [5.54, 6.12, 31.71], [4.21, 3.46, 52.92], [1.06, 2.04, 51.45], [3.58, 4.87, 51.71], [6.81, 2.93, 51.72], [9.15, 3.98, 51.72], [4.21, 3.46, 50.26], [1.06, 2.04, 49.45], [5.47, 0.63, 48.2], [7.99, 3.46, 48.11], [2.34, 4.32, 48.15], [6.08, 2.6, 48.15], [1.07, 2.05, 46.83], [5.47, 0.63, 46.08], [1.07, 2.05, 44.75], [4.84, 2.05, 44.75], [6.76, 2.91, 44.75], [9.21, 4.02, 44.75], [5.47, 0.63, 43.42], [1.06, 2.04, 42.68], [5.47, 0.63, 41.35], [7.99, 3.46, 41.35], [2.36, 4.32, 41.35], [6.07, 2.6, 41.34], [1.07, 2.05, 40.02], [5.47, 0.63, 39.27], [1.06, 2.05, 37.96], [4.84, 2.04, 38.02], [6.75, 2.91, 37.92], [9.21, 4.0, 37.89], [5.47, 0.66, 36.61], [1.0, 2.04, 35.83], [5.5, 0.61, 34.63], [7.99, 3.47, 34.43], [2.39, 4.29, 34.42], [6.05, 2.58, 34.34], [1.09, 2.07, 33.14], [2.95, 6.28, 52.92], [7.35, 4.87, 51.45], [9.87, 7.7, 51.71], [5.56, 5.76, 51.72], [7.9, 6.81, 51.72], [2.96, 6.28, 50.26], [7.35, 4.87, 49.45], [4.21, 3.46, 48.2], [6.73, 6.28, 48.11], [8.63, 7.14, 48.15], [4.82, 5.43, 48.15], [7.36, 4.87, 46.83], [4.21, 3.46, 46.08], [7.36, 4.87, 44.75], [3.59, 4.87, 44.75], [5.5, 5.73, 44.75], [7.96, 6.84, 44.75], [4.22, 3.46, 43.42], [7.35, 4.87, 42.68], [4.21, 3.46, 41.35], [6.73, 6.29, 41.35], [8.65, 7.15, 41.35], [4.81, 5.43, 41.34], [7.36, 4.87, 40.02], [4.21, 3.46, 39.27], [7.36, 4.87, 37.96], [3.57, 4.91, 37.93], [5.51, 5.73, 37.91], [7.94, 6.84, 37.88], [4.23, 3.44, 36.65], [7.31, 4.82, 35.83], [4.24, 3.5, 34.7], [6.79, 6.33, 34.59], [8.69, 7.16, 34.31], [4.8, 5.41, 34.2], [7.41, 4.97, 33.16], [5.46, 0.63, 52.92], [6.1, 7.7, 51.45], [4.84, 2.04, 51.71], [0.52, 0.11, 51.72], [2.86, 1.15, 51.72], [5.47, 0.63, 50.26], [6.09, 7.7, 49.45], [2.95, 6.28, 48.2], [1.69, 0.63, 48.11], [3.6, 1.49, 48.15], [11.11, 8.25, 48.15], [6.1, 7.7, 46.83], [2.95, 6.28, 46.08], [6.1, 7.7, 44.75], [9.88, 7.7, 44.75], [0.47, 0.08, 44.75], [2.92, 1.19, 44.75], [2.96, 6.29, 43.42], [6.09, 7.7, 42.68], [2.96, 6.29, 41.35], [1.7, 0.63, 41.35], [3.62, 1.49, 41.35], [11.1, 8.26, 41.34], [6.1, 7.7, 40.02], [2.95, 6.28, 39.27], [6.08, 7.7, 37.97], [9.88, 7.66, 37.92], [0.46, 0.1, 37.91], [2.92, 1.19, 37.89], [2.97, 6.29, 36.59], [6.1, 7.74, 35.87], [2.84, 6.16, 33.67], [1.58, 0.62, 34.52], [3.69, 1.56, 34.24], [11.02, 8.19, 34.1], [6.18, 7.79, 33.26]], "relaxed_positions_A": [[6.05, 6.06, 7.56], [8.33, 6.59, 8.09], [4.75, 2.35, 8.11], [2.8, 3.25, 9.0], [10.52, 7.62, 8.94], [7.53, 7.95, 9.06], [5.62, 7.91, 9.14], [5.73, 4.35, 9.41], [3.85, 4.56, 9.75], [8.41, 4.58, 9.65], [4.91, 0.68, 9.97], [2.27, 1.47, 10.64], [3.06, 5.91, 10.82], [5.48, 6.46, 11.31], [5.91, 2.54, 11.53], [8.33, 3.13, 12.05], [8.92, 7.5, 12.14], [6.45, 8.34, 12.83], [2.98, 4.34, 13.03], [7.55, 4.46, 13.13], [5.65, 4.59, 13.24], [5.68, 0.93, 13.72], [3.77, 1.06, 13.83], [0.8, 1.18, 13.93], [8.65, 5.66, 14.13], [6.2, 6.51, 14.83], [2.97, 2.4, 14.93], [5.4, 2.99, 15.42], [9.7, 7.57, 15.71], [4.58, 8.16, 16.19], [8.9, 4.05, 16.3], [6.45, 4.9, 17.0], [2.98, 0.9, 17.2], [7.55, 1.02, 17.3], [5.65, 1.15, 17.41], [9.45, 5.97, 17.88], [7.55, 6.1, 17.99], [4.57, 6.22, 18.09], [1.1, 2.22, 18.29], [6.2, 3.07, 18.99], [6.74, 7.44, 19.1], [9.18, 8.03, 19.58], [2.15, 4.13, 19.87], [4.58, 4.72, 20.36], [1.35, 0.61, 20.46], [6.45, 1.46, 21.16], [6.75, 5.94, 21.36], [3.77, 6.06, 21.46], [9.42, 6.19, 21.57], [1.9, 2.53, 22.05], [7.55, 2.66, 22.16], [4.57, 2.78, 22.26], [4.87, 7.26, 22.46], [9.97, 8.11, 23.16], [6.74, 4.0, 23.26], [9.18, 4.59, 23.75], [2.15, 0.69, 24.03], [4.58, 1.28, 24.52], [5.12, 5.65, 24.63], [10.22, 6.5, 25.32], [6.75, 2.5, 25.52], [3.77, 2.62, 25.63], [1.87, 2.75, 25.73], [5.68, 7.57, 26.21], [3.77, 7.7, 26.32], [8.35, 7.82, 26.42], [4.87, 3.82, 26.6], [2.42, 4.65, 27.37], [6.76, 0.55, 27.41], [1.62, 1.14, 27.94], [5.91, 5.71, 28.09], [8.35, 6.18, 28.7], [5.21, 2.22, 28.8], [2.53, 3.09, 29.66], [10.51, 7.58, 29.77], [7.54, 7.6, 29.65], [5.66, 7.8, 29.8], [5.55, 4.26, 30.17], [3.74, 4.19, 30.55], [8.24, 4.45, 30.76], [4.83, 0.41, 30.45], [2.75, 1.2, 31.46], [2.99, 5.69, 31.68], [5.51, 6.14, 31.7], [4.2, 3.47, 52.9], [1.06, 2.06, 51.44], [3.57, 4.88, 51.7], [6.81, 2.95, 51.71], [9.15, 3.99, 51.7], [4.21, 3.47, 50.25], [1.05, 2.05, 49.44], [5.46, 0.64, 48.19], [7.98, 3.47, 48.1], [2.33, 4.33, 48.14], [6.07, 2.61, 48.13], [1.06, 2.06, 46.81], [5.46, 0.64, 46.07], [1.06, 2.06, 44.74], [4.84, 2.06, 44.74], [6.75, 2.92, 44.74], [9.21, 4.03, 44.74], [5.47, 0.64, 43.41], [1.06, 2.05, 42.66], [5.46, 0.64, 41.33], [7.98, 3.47, 41.33], [2.35, 4.33, 41.34], [6.06, 2.61, 41.33], [1.06, 2.06, 40.0], [5.46, 0.64, 39.26], [1.06, 2.06, 37.93], [4.84, 2.05, 37.99], [6.74, 2.92, 37.93], [9.21, 4.01, 37.91], [5.47, 0.67, 36.59], [1.0, 2.06, 35.83], [5.48, 0.62, 34.59], [7.98, 3.49, 34.42], [2.38, 4.32, 34.43], [6.04, 2.6, 34.36], [1.08, 2.08, 33.14], [2.94, 6.29, 52.9], [7.35, 4.88, 51.44], [9.86, 7.71, 51.7], [5.55, 5.77, 51.71], [7.89, 6.82, 51.7], [2.95, 6.29, 50.25], [7.34, 4.88, 49.44], [4.2, 3.47, 48.19], [6.72, 6.3, 48.1], [8.63, 7.15, 48.14], [4.81, 5.44, 48.13], [7.35, 4.88, 46.81], [4.2, 3.47, 46.07], [7.35, 4.88, 44.74], [3.58, 4.88, 44.74], [5.5, 5.74, 44.74], [7.95, 6.85, 44.74], [4.21, 3.47, 43.41], [7.35, 4.88, 42.66], [4.21, 3.47, 41.33], [6.72, 6.3, 41.33], [8.64, 7.16, 41.34], [4.8, 5.44, 41.33], [7.35, 4.88, 40.0], [4.2, 3.47, 39.26], [7.36, 4.88, 37.93], [3.56, 4.92, 37.91], [5.5, 5.74, 37.93], [7.94, 6.85, 37.89], [4.23, 3.46, 36.63], [7.3, 4.84, 35.84], [4.23, 3.52, 34.66], [6.78, 6.34, 34.57], [8.69, 7.17, 34.34], [4.8, 5.43, 34.22], [7.41, 4.99, 33.16], [5.46, 0.64, 52.9], [6.09, 7.71, 51.44], [4.83, 2.05, 51.7], [0.52, 0.12, 51.71], [2.86, 1.16, 51.7], [5.47, 0.64, 50.25], [6.09, 7.71, 49.44], [2.94, 6.3, 48.19], [1.69, 0.64, 48.1], [3.59, 1.5, 48.14], [11.1, 8.26, 48.13], [6.1, 7.71, 46.81], [2.94, 6.29, 46.07], [6.09, 7.71, 44.74], [9.87, 7.71, 44.74], [0.46, 0.09, 44.74], [2.92, 1.2, 44.74], [2.95, 6.3, 43.41], [6.09, 7.71, 42.66], [2.95, 6.3, 41.33], [1.69, 0.64, 41.33], [3.61, 1.5, 41.34], [11.09, 8.27, 41.33], [6.1, 7.71, 40.0], [2.94, 6.29, 39.26], [6.08, 7.71, 37.94], [9.88, 7.67, 37.89], [0.46, 0.11, 37.93], [2.92, 1.2, 37.91], [2.97, 6.3, 36.58], [6.09, 7.75, 35.87], [2.84, 6.19, 33.66], [1.58, 0.64, 34.51], [3.67, 1.56, 34.27], [11.02, 8.2, 34.14], [6.18, 7.8, 33.26]], "largest_force_eV_per_A": 0.013}, "notes_on_the_results": {"warnings": ["Sr₃GaN₃'s bare levels, and so the dipole, are those of its partly filled plane, and may be far from a real surface's. So may the line-up, where the crystals hardly bond.", "In r²SCAN's narrower gaps the two crystals' bands overlap, so charge that passes between them may make the offsets too small."]}, "run_times": ["structure search with the learned potential PET-MAD and D3 (192 atoms): 470 s on 16 vCPUs (AMD EPYC).", "r²SCAN+rVV10 potentials and edges of a bulk crystal in our DFT code, 2 runs (6 to 14 atoms): 6 to 10 s each on 16 vCPUs (AMD EPYC, Intel Xeon).", "HSE06 band edges of a bulk crystal in our DFT code, 2 runs (6 to 14 atoms): 5 to 19 s each on 16 vCPUs (AMD EPYC).", "r²SCAN+rVV10 relaxation of a slab in our DFT code, 3 runs (84 to 192 atoms): 111 to 327 s each on 16 vCPUs (AMD EPYC, Intel Xeon).", "r²SCAN+rVV10 single point of a slab in our DFT code (192 atoms): 268 s on 60 vCPUs (AMD EPYC).", "r²SCAN+rVV10 single point of a slab in our DFT code, 2 runs (84 to 108 atoms): 76 to 87 s each on 16 vCPUs (AMD EPYC)."]}